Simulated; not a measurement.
{"formula": "CuV2F12", "space_group": "P-1", "property": "phonon spectrum", "method": {"name": "harmonic phonons by finite displacements in r²SCAN+rVV10", "program": "The DFT code for the forces and phonopy 4.13 for the interpolation, with our own scripts for the force constants and sums", "known_error": "In our tests of r²SCAN on magnetic insulators, mostly with a U, the highest optical frequency at Γ, without any longitudinal shift, was typically 1% from the measured one and at worst 35% (17 crystals), and the entropy, which lacks the spins' part, up to 22% too low (4)."}, "notes": ["The force constants are from frozen waves at 8 distinct wavevectors, on a superlattice that is at least 9 Å across. One further wave was calculated apart, and the interpolation doesn't use it.", "The LO–TO splitting is from Born charges and ε∞ found by perturbation theory with PBEsol+U, on the crystal as relaxed in PBEsol+U, with a U of 7 eV on Cu and 2.4 eV on V, so the longitudinal modes and the highest frequency are less sure than the rest.", "The optical frequencies at Γ are without the shift of the longitudinal modes.", "The sums over the modes are given whether or not the crystal survives to each temperature, and leave out anharmonicity, thermal expansion and the spins' part.", "An instability between the calculated wavevectors could be missed, as could a weak one to a uniform strain.", "The Debye temperature is that of a Debye spectrum with the same mean frequency, and can lie far from the usual one, which rests on the sound waves.", "The dispersion's lines are in the reciprocal axes of the conventional cell, and run from Γ up to the wave that doubles the primitive cell. A point with * is interpolated, which is least sure for the lowest branches, and can make a real mode imaginary. At ζ = 0 the longitudinal modes have their shift for that direction. On a superlattice under 10 Å across, a low mode with * can be off by half or more, as one was in our test of HfVGe. Here the interpolation may well make the lowest modes too soft.", "Wavevectors q are in the reciprocal axes of the conventional cell.", "The remaining notes are on the crystal's structure and ground state.", "Without a U, the gap in r²SCAN+rVV10 of a compound with moments on an open d shell can be several times too narrow.", "r²SCAN+rVV10 can choose the wrong magnetic order, or give one to a crystal that really has none."], "caution": "Some of these results are doubtful; see the notes after them.", "structure": {"cell": {"a": 4.825, "b": 5.131, "c": 8.432, "alpha": 75.56, "beta": 87.9, "gamma": 62.92}, "sites": [["Cu", "1a", 0, 0, 0], ["V", "2i", 0.2285, 0.5108, 0.7321], ["F", "2i", 0.1705, 0.2662, 0.2781], ["F", "2i", 0.1937, 0.2551, 0.9312], ["F", "2i", 0.2068, 0.2691, 0.6307], ["F", "2i", 0.2576, 0.7393, 0.8708], ["F", "2i", 0.2849, 0.741, 0.5632], ["F", "2i", 0.3601, 0.7124, 0.2124]], "relaxed_in": "r²SCAN+rVV10", "starting_structure": "a guess, made by putting other elements into another crystal's structure, and relaxing or resizing it with learned potentials"}, "values": {"has_imaginary_modes": false, "highest_frequency_cm-1": 820, "optical_frequencies_at_gamma_cm-1": [77, 87, 89, 99, 106, 114, 121, 130, 146, 152, 159, 187, 190, 199, 205, 215, 242, 258, 263, 288, 296, 312, 314, 319, 323, 331, 354, 369, 369, 383, 383, 489, 506, 522, 614, 654, 716, 718, 733, 736, 740, 796], "highest_longitudinal_frequency_at_gamma_cm-1": 820, "frequencies_at_zone_boundary_cm-1": {"q = (0, 0, 1/2)": [28, 38, 52, 65, 67, 78, 104, 106, 118, 124, 129, 144, 149, 159, 188, 192, 196, 206, 219, 244, 264, 272, 287, 308, 309, 314, 320, 328, 331, 353, 369, 372, 383, 392, 489, 506, 538, 652, 653, 717, 718, 734, 735, 798, 802], "q = (1/2, 0, 1/2)": [56, 66, 68, 73, 78, 91, 98, 104, 114, 119, 120, 134, 163, 182, 186, 193, 200, 208, 209, 252, 260, 263, 299, 302, 307, 308, 320, 322, 326, 338, 356, 366, 387, 402, 486, 510, 571, 619, 646, 729, 740, 744, 749, 770, 800], "q = (1/2, 1/2, 0)": [57, 75, 79, 86, 87, 100, 109, 109, 121, 133, 138, 141, 145, 169, 184, 187, 200, 211, 225, 233, 253, 295, 301, 302, 305, 315, 319, 324, 328, 333, 360, 385, 393, 445, 485, 512, 536, 629, 631, 726, 733, 746, 746, 784, 790], "q = (0, 1/2, 1/2)": [60, 73, 77, 83, 86, 104, 109, 115, 120, 129, 138, 140, 151, 171, 181, 184, 202, 209, 230, 240, 258, 291, 301, 308, 309, 314, 314, 318, 326, 342, 353, 378, 396, 451, 488, 510, 545, 619, 626, 728, 736, 746, 751, 781, 795], "q = (1/2, 0, 0)": [61, 66, 69, 75, 87, 90, 96, 108, 108, 116, 123, 129, 160, 179, 188, 193, 200, 206, 210, 252, 261, 264, 296, 305, 306, 316, 317, 320, 326, 339, 356, 366, 387, 401, 486, 511, 571, 632, 635, 732, 740, 748, 758, 772, 784], "q = (0, 1/2, 0)": [62, 72, 76, 79, 96, 97, 104, 119, 124, 128, 130, 144, 152, 165, 184, 187, 201, 207, 234, 243, 257, 285, 296, 304, 312, 314, 314, 316, 328, 341, 353, 379, 398, 440, 488, 517, 540, 619, 628, 725, 735, 736, 749, 771, 817], "q = (1/2, 1/2, 1/2)": [64, 67, 87, 87, 90, 102, 103, 104, 120, 129, 138, 140, 148, 170, 180, 187, 206, 212, 224, 233, 255, 292, 297, 305, 308, 314, 317, 319, 332, 333, 361, 385, 394, 440, 485, 516, 536, 626, 632, 725, 734, 738, 746, 782, 796]}, "dispersion_cm-1": {"(ζ, 0, 0)": {"ζ = 0": [0, 0, 0, 77, 87, 90, 99, 106, 114, 121, 130, 152, 152, 171, 190, 190, 199, 205, 215, 242, 258, 263, 288, 301, 314, 315, 319, 324, 331, 354, 369, 369, 383, 387, 489, 506, 543, 632, 654, 716, 733, 736, 740, 796, 812], "ζ = 1/4*": [31, 38, 50, 80, 84, 90, 92, 100, 109, 112, 129, 152, 158, 170, 190, 192, 201, 202, 211, 248, 259, 264, 290, 304, 310, 314, 318, 321, 328, 347, 357, 368, 385, 397, 488, 507, 560, 633, 648, 731, 738, 741, 747, 778, 799], "ζ = 1/2": [61, 66, 69, 75, 87, 90, 96, 108, 108, 116, 123, 129, 160, 179, 188, 193, 200, 206, 210, 252, 261, 264, 296, 305, 306, 316, 317, 320, 326, 339, 356, 366, 387, 401, 486, 511, 571, 632, 635, 732, 740, 748, 758, 772, 784]}, "(0, ζ, 0)": {"ζ = 0": [0, 0, 0, 77, 87, 89, 99, 106, 114, 122, 130, 146, 152, 166, 188, 190, 199, 208, 215, 246, 263, 272, 295, 311, 313, 314, 319, 323, 331, 354, 369, 371, 383, 383, 506, 517, 539, 624, 654, 716, 721, 733, 739, 796, 820], "ζ = 1/4*": [40, 47, 76, 79, 90, 92, 101, 110, 112, 119, 139, 146, 152, 171, 177, 192, 201, 211, 224, 247, 258, 283, 291, 307, 311, 314, 318, 320, 330, 347, 358, 378, 386, 411, 498, 515, 542, 621, 643, 721, 730, 737, 744, 778, 819], "ζ = 1/2": [62, 72, 76, 79, 96, 97, 104, 119, 124, 128, 130, 144, 152, 165, 184, 187, 201, 207, 234, 243, 257, 285, 296, 304, 312, 314, 314, 316, 328, 341, 353, 379, 398, 440, 488, 517, 540, 619, 628, 725, 735, 736, 749, 771, 817]}, "(0, 0, ζ)": {"ζ = 0": [0, 0, 0, 77, 87, 89, 99, 106, 114, 121, 130, 146, 152, 160, 187, 190, 199, 207, 215, 243, 263, 271, 288, 311, 313, 314, 319, 324, 331, 354, 369, 372, 383, 389, 489, 506, 539, 654, 659, 716, 718, 733, 737, 796, 797], "ζ = 1/4*": [19, 23, 32, 72, 77, 87, 102, 104, 117, 122, 129, 148, 149, 160, 188, 191, 198, 206, 217, 243, 263, 272, 288, 310, 311, 314, 319, 327, 331, 354, 369, 372, 383, 390, 489, 506, 538, 653, 656, 717, 718, 733, 736, 797, 800], "ζ = 1/2": [28, 38, 52, 65, 67, 78, 104, 106, 118, 124, 129, 144, 149, 159, 188, 192, 196, 206, 219, 244, 264, 272, 287, 308, 309, 314, 320, 328, 331, 353, 369, 372, 383, 392, 489, 506, 538, 652, 653, 717, 718, 734, 735, 798, 802]}}, "density_of_states": {"bin_width_cm-1": 50, "percent_of_modes": [2, 12, 13, 10, 7, 7, 15, 7, 2, 2, 3, 1, 4, 0, 7, 5, 1]}, "mean_frequency_cm-1": 326, "mean_frequency_by_element_cm-1": {"Cu": 210, "V": 390, "F": 326}, "debye_temperature_of_the_mean_frequency_K": 626, "widest_gap_cm-1": 51, "branch_groups": [{"branches": 34, "range_cm-1": [0, 457], "kinetic_energy_percent": {"F": 80, "V": 11}}, {"branches": 3, "range_cm-1": [484, 572], "kinetic_energy_percent": {"F": 92}}, {"branches": 2, "range_cm-1": [612, 665], "kinetic_energy_percent": {"F": 86, "V": 14}}, {"branches": 6, "range_cm-1": [716, 820], "kinetic_energy_percent": {"F": 70, "V": 29}}], "zero_point_energy_meV_per_atom": 60.7, "vibrational_free_energy_meV_per_atom": {"50 K": 60, "100 K": 58, "200 K": 46, "298 K": 26, "600 K": -73, "1000 K": -260}, "vibrational_entropy_J_per_K_mol_atoms": {"50 K": 2.3, "100 K": 7.0, "200 K": 16.0, "298 K": 23.3, "600 K": 38.5, "1000 K": 50.7}, "isochoric_heat_capacity_J_per_K_mol_atoms": {"50 K": 4.3, "100 K": 9.7, "200 K": 16.4, "298 K": 19.7, "600 K": 23.3, "1000 K": 24.3}, "isochoric_specific_heat_at_298_K_J_per_g_K": 0.751, "mean_on_site_force_constant_N_per_m": {"Cu": 228, "V": 676, "F": 170}, "rms_displacement_along_one_axis_at_298_K_Å": null, "rms_displacement_along_one_axis_at_0_K_Å": null, "rms_displacement_by_axis_at_298_K_Å": null}, "ground_state": {"method": "r²SCAN+rVV10", "program": "dft", "energy_above_hull_meV_per_atom": 0, "magnetic_order": "ferromagnetic", "kind_of_order_is_decided_in_this_method": false}, "notes_on_the_results": {"notes": ["No mode is imaginary at the wavevectors that were calculated. Between them the interpolation dips to 25i cm⁻¹ in a few modes, which is probably its own error. At some of its dips, calculated directly, the lowest mode is 20 cm⁻¹ at q = (1/8, 0, 1/8).", "The zone's boundary is listed only where a wave doubles the cell. The softest mode there has 57% of its kinetic energy on F, 25% on V and 18% on Cu, and moves the atoms mostly along b.", "The displacements are unsettled and may be far off, and the sums at 50 to 200 K are less sure than the rest, since they rest on the longest waves, which the interpolation makes too soft.", "The forces are those of its calculated ferromagnetic order at 0 K.", "The remaining notes are on the crystal's structure and ground state.", "The magnetic order is undecided, since the lowest states are too close to rank with confidence."]}, "run_times": {"this_property": ["r²SCAN+rVV10 single point, 241 runs (spin-polarised): from 15 s (15 atoms, 144 k-points) to 5.9 min (120 atoms, 18 k-points) on 16 vCPUs (AMD EPYC), summing to 4.6 h.", "PBEsol+U single point, 4 runs (15 atoms, spin-polarised): from 9 s (32 k-points, light settings) to 19 s (75 k-points) on 4 vCPUs (AMD EPYC), summing to 55 s.", "PBEsol+U search for the lowest filling of the orbitals, 2 runs (15 atoms, 18 k-points, spin-polarised, light settings): 10 to 16 s each on 4 vCPUs (AMD EPYC).", "PBEsol+U relaxation, 3 runs (15 atoms, spin-polarised): from 11 s (60 k-points, 2 steps) to 41 s (75 k-points, 15 steps) on 16 vCPUs (AMD EPYC), summing to 76 s.", "PBEsol+U single point with band energies, 2 runs (15 atoms, 196 k-points, spin-polarised): 19 s (bands at 36 k-points) and 20 s (bands at 133 k-points) on 16 vCPUs (AMD EPYC).", "PBEsol+U DFPT permittivity and Born charges with their ground state (15 atoms, 60 k-points, further k-points of its own for the field's response, spin-polarised): 39 s on 16 vCPUs (AMD EPYC).", "phonopy, phonon spectrum and thermal properties from given force constants (15 atoms): 8 s on 4 vCPUs (AMD EPYC).", "phonopy, phonon density of states from given force constants (15 atoms): 4 s on 4 vCPUs (AMD EPYC).", "phonopy, phonon dispersion from given force constants (15 atoms): 1 s on 4 vCPUs (AMD EPYC).", "Together these used 74 vCPU-hours."]}}